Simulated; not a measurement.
{"series": "Pairs of Ti on a site of Si with a defect on a site of Si in 4H-SiC, at the charge +1", "what_changes": "the partner", "about": "These values are gathered from the members' own records, and the series may have further members that aren't given here. A pair of members is compared in the methods that have both. The methods disagree on it if two put it in opposite orders, each by more than any stated margin, and it's otherwise too close to tell if one is within that margin. Signs are counted likewise. A percentage is null where the mean size is within the margin. Agreement between methods doesn't show that they're right.", "quantities": [{"quantity": "the relaxation volume with the Fermi level tied to the conduction band's edge, in Å³", "methods_and_checks": ["Plane-wave PAW DFT, from supercells' stresses, with each method on its own lattice. Against measurements, and as a share of their mean size, HSE06 missed the volumes of 12 dopants in Si, Ge, GaAs and diamond by 20% on average, the pressure shifts of 16 levels in Si, Ge, GaAs and InP by 19%, and the traceless dipoles of 6 defects in Si and diamond by 26%, with every clear sign right. Most of those levels' shifts are largely the band's own. No other host was checked, and so no oxide or nitride."], "members": [{"member": "As on a site of Si", "note": "In the search this pair lay above its separated parts at every Fermi level, so it isn't bound, and would last only while they can't move.", "HSE06": 7.4, "DD-r²SCAN": 7.6, "r²SCAN": 7.8}, {"member": "P on a site of Si", "HSE06": 2.8, "DD-r²SCAN": 3.0, "r²SCAN": 3.1}], "agreement": {"margin": 0.7, "all methods": {"on_each_member's_sign": {"agree": 2, "disagree": 0}, "on_each_pair's_order": {"agree": 1, "disagree": 0}}, "DD-r²SCAN against HSE06": {"on_each_member's_sign": {"agree": 2, "disagree": 0}, "on_each_pair's_order": {"agree": 1, "disagree": 0}, "mean_difference": 0.2, "mean_absolute_difference_as_percent_of_the_mean_size": 3.9, "mean_absolute_difference_in_changes_between_members_as_percent_of_their_mean_size": 0.0}, "r²SCAN against HSE06": {"on_each_member's_sign": {"agree": 2, "disagree": 0}, "on_each_pair's_order": {"agree": 1, "disagree": 0}, "mean_difference": 0.35, "mean_absolute_difference_as_percent_of_the_mean_size": 6.9, "mean_absolute_difference_in_changes_between_members_as_percent_of_their_mean_size": 2.2}}}]}